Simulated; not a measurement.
{"material": "amorphous Si₄₉Sr₂₆Mg₂₅ oxide", "family": "silicate, aluminate and oxynitride glasses", "design": {"Al": 0, "Mg": 25, "Sr": 26, "La": 0, "Y": 0, "Sc": 0, "Ta": 0, "Ti": 0, "nitrogen": 0}, "nominal_atomic_percent": {"Si": 19.68, "Sr": 10.44, "Mg": 10.04, "O": 59.84}, "method": "One small cell of this glass, which a learned potential quenched from the melt. r²SCAN in the DFT code relaxed the atoms without spin, in a cell whose volume the potential had set, and HSE06 was run on the result. A gap lies between a cell's highest filled and lowest empty levels at Γ, so tail and defect states count. The formation energy is from the elements' crystals and O₂ and N₂ molecules, with no correction. The quench is many orders of magnitude faster than any real melt's, and the glass has no hydrogen or pores, so a deposited film may be denser or lighter. This composition may crystallise or unmix when it is really melted.", "check_against_measurements": "None of these values has been checked against measurements.", "atoms_in_the_cell": {"Mg": 8, "O": 49, "Si": 16, "Sr": 9}, "shows_crystalline_order": false, "formation_energy_ev_per_atom": -3.046, "r2scan_gap_ev": 4.189, "hse06_gap_ev": 5.253, "relaxation": {"converged": true, "steps": 8, "energy_change_ev": -0.096, "largest_force_left_ev_per_angstrom": 0.051}, "structure_from_the_learned_potential": {"cubic_cell_side_angstrom": 10.499, "positions_angstrom": {"Mg": [[10.433, 10.134, 7.281], [4.772, 7.483, 1.186], [2.417, 4.767, 0.56], [2.237, 7.759, 6.603], [9.979, 8.569, 2.276], [3.24, 9.874, 1.818], [1.911, 7.004, 2.235], [8.748, 4.436, 6.039]], "O": [[3.198, 7.98, 8.373], [4.758, 9.383, 0.581], [7.232, 2.262, 8.622], [2.657, 5.42, 8.997], [4.992, 5.409, 7.646], [9.416, 1.294, 0.612], [10.15, 0.7, 5.337], [9.748, 3.65, 2.411], [0.953, 7.498, 9.534], [7.203, 10.186, 1.105], [4.042, 10.476, 3.651], [3.344, 3.34, 7.51], [5.968, 8.667, 4.335], [4.031, 4.307, 4.808], [0.533, 5.748, 1.295], [10.27, 3.273, 6.419], [0.379, 7.585, 3.717], [9.061, 4.497, 10.364], [9.537, 8.534, 0.372], [7.491, 6.804, 3.102], [2.909, 1.261, 1.291], [5.421, 1.498, 0.57], [3.618, 8.617, 5.549], [8.017, 3.493, 4.512], [6.062, 0.693, 6.664], [7.605, 4.941, 7.572], [1.197, 1.255, 7.266], [7.271, 4.299, 2.025], [0.687, 10.108, 9.257], [6.232, 10.381, 9.128], [6.54, 6.4, 5.579], [0.352, 8.363, 6.325], [7.743, 1.794, 2.595], [2.515, 5.833, 6.512], [8.502, 8.242, 4.971], [3.089, 6.849, 0.46], [2.701, 5.057, 2.616], [9.795, 6.008, 5.534], [4.512, 3.008, 2.672], [3.893, 3.497, 0.188], [1.377, 9.067, 1.272], [1.608, 2.318, 4.713], [6.752, 7.348, 8.041], [5.185, 5.663, 2.718], [9.247, 10.257, 2.77], [3.691, 8.079, 2.849], [8.503, 0.186, 7.608], [6.467, 6.438, 0.652], [0.933, 3.362, 0.338]], "Si": [[6.47, 6.021, 7.196], [4.109, 4.533, 3.253], [6.684, 5.789, 2.102], [10.264, 4.371, 0.94], [4.153, 2.302, 1.246], [5.891, 10.459, 0.227], [7.047, 0.819, 7.973], [3.384, 4.936, 7.53], [7.103, 7.496, 4.529], [8.202, 3.325, 2.952], [0.55, 1.916, 5.912], [2.513, 7.012, 9.439], [8.436, 0.6, 1.645], [0.518, 8.927, 10.322], [10.053, 7.54, 5.154], [4.278, 8.951, 4.129]], "Sr": [[0.732, 1.49, 2.467], [6.242, 4.028, 9.726], [1.314, 4.746, 4.768], [9.603, 2.381, 8.981], [7.908, 0.396, 4.897], [4.004, 1.991, 5.376], [2.409, 1.829, 9.228], [8.617, 6.774, 9.546], [5.149, 8.943, 7.427]]}}, "structure_relaxed_by_dft": {"cubic_cell_side_angstrom": 10.499, "positions_angstrom": {"Mg": [[10.439, 10.147, 7.25], [4.774, 7.509, 1.178], [2.428, 4.778, 0.531], [2.252, 7.804, 6.586], [9.988, 8.568, 2.282], [3.242, 9.886, 1.826], [1.917, 6.996, 2.218], [8.777, 4.401, 6.05]], "O": [[3.198, 8.018, 8.37], [4.755, 9.405, 0.603], [7.208, 2.244, 8.639], [2.629, 5.455, 8.995], [4.976, 5.44, 7.65], [9.418, 1.287, 0.614], [10.087, 0.696, 5.403], [9.733, 3.68, 2.356], [0.955, 7.562, 9.539], [7.221, 10.176, 1.111], [4.084, 10.462, 3.635], [3.293, 3.38, 7.491], [5.981, 8.633, 4.28], [3.919, 4.26, 4.812], [0.522, 5.78, 1.219], [10.289, 3.214, 6.478], [0.362, 7.565, 3.728], [9.049, 4.501, 10.324], [9.546, 8.595, 0.374], [7.51, 6.696, 3.162], [2.926, 1.261, 1.236], [5.458, 1.511, 0.605], [3.655, 8.633, 5.548], [8.065, 3.52, 4.486], [6.075, 0.653, 6.677], [7.591, 4.891, 7.553], [1.346, 1.18, 7.142], [7.228, 4.259, 1.992], [0.704, 10.187, 9.287], [6.211, 10.378, 9.145], [6.52, 6.435, 5.63], [0.349, 8.368, 6.323], [7.779, 1.788, 2.602], [2.516, 5.891, 6.51], [8.496, 8.238, 4.974], [3.09, 6.869, 0.451], [2.671, 5.036, 2.587], [9.792, 6.005, 5.58], [4.469, 2.993, 2.668], [3.918, 3.503, 0.165], [1.383, 9.082, 1.291], [1.543, 2.318, 4.653], [6.785, 7.302, 8.109], [5.156, 5.627, 2.786], [9.266, 10.254, 2.77], [3.68, 8.069, 2.847], [8.517, 0.191, 7.671], [6.437, 6.445, 0.723], [0.933, 3.376, 0.316]], "Si": [[6.475, 5.999, 7.228], [4.052, 4.499, 3.268], [6.642, 5.75, 2.155], [10.259, 4.393, 0.893], [4.164, 2.309, 1.225], [5.901, 10.471, 0.244], [7.049, 0.801, 7.984], [3.367, 4.975, 7.524], [7.106, 7.47, 4.542], [8.209, 3.331, 2.931], [0.557, 1.884, 5.889], [2.507, 7.052, 9.433], [8.454, 0.588, 1.646], [0.525, 8.989, 10.337], [10.045, 7.531, 5.168], [4.297, 8.938, 4.115]], "Sr": [[0.74, 1.55, 2.393], [6.32, 4.032, 9.781], [1.318, 4.735, 4.809], [9.566, 2.351, 8.97], [7.879, 0.401, 4.872], [3.916, 1.944, 5.416], [2.387, 1.838, 9.185], [8.717, 6.806, 9.516], [5.193, 8.896, 7.443]]}}, "run_times": ["a learned potential's quench at 7 K/ps in LAMMPS, 4 melts to a run, 4 runs (401 to 403 atoms): 3,832 to 3,905 s each on 4 vCPUs (AMD EPYC).", "a learned potential's quench of 6 small cells in LAMMPS (80 atoms): 208 s on 4 vCPUs (AMD EPYC).", "r²SCAN relaxation, 6 runs (77 to 82 atoms): 28 to 136 s each on 16 vCPUs (AMD EPYC, Intel Xeon).", "r²SCAN single point, 6 runs (77 to 82 atoms): 6 to 15 s each on 16 vCPUs (AMD EPYC, Intel Xeon).", "HSE06 single point, 6 runs (77 to 82 atoms): 13 to 55 s each on 16 vCPUs (AMD EPYC, Intel Xeon)."]}